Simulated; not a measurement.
{"property": "local vibrational modes of a defect", "host": "monoclinic ZrO₂", "formula": "ZrO2", "defect": "Hf on a site of Zr paired with Si on a site of Zr", "symbol": "Hf_Zr–Si_Zr", "charge": "0", "space_group_of_the_host": "P2_1/c", "series": ["Local modes of Si on a site of Zr paired with another defect, in monoclinic ZrO₂", "Local modes of Hf_Zr–Si_Zr in monoclinic ZrO₂, by charge", "Local modes of Hf_Zr–Si_Zr(0) across hosts"], "method": "Every value is calculated by DFT, and not measured, in the plane-wave PAW program VASP 6.6.1, and is in the meta-GGA r²SCAN unless it's under another method's name. The cell has 72 sites, on the lattice of r²SCAN in our DFT code, with one mean-value k-point, a cutoff of 500 eV and the PAW files Hf_sv_GW, O_GW_new, Si and Zr_sv_GW. Each run began with a rough one in PBEsol. The form and spin that it starts from were the lowest at this charge in HSE06, in a search of many sites, shapes and spins in our DFT code, on an earlier build, in which this charge is stable for some Fermi levels. That leaves out states whose carrier spreads into the host's bands. Such a search misses a lower form in about 4% of cases. r²SCAN relaxed that start, and moved the light atom (Si#1) by ±0.02 Å along three axes. The other force constants began as the perfect supercell's in r²SCAN, with guessed springs for new bonds. Those that a local mode needs were then calculated, by further moves along it, until at least 95% of it lay along calculated moves. That analysis is by our own code. To compare methods, the screened hybrid HSE06 and the GGAs PBEsol and RPBE were each set to relax the defect in that cell, and to move it there along the highest of those modes, up to three (only the highest of a degenerate set), allowing for a small change in their shape. All keep that one lattice. Each method's own would change its values. There is no dispersion term, spin–orbit coupling, temperature or zero-point expansion of the lattice.", "lab_check": "For modes of heavier atoms, r²SCAN passed a check against 45 measured lines in semiconductors, with none in an oxide. It found no mode for one. Its harmonic values of the rest were 2.0% off on average and 9% at worst, and its changes between defects in one host were 8% off, with the right sign in 269 of the 270 that were over 3%. HSE06 was about 2% off, and PBEsol and RPBE 3 to 4% too low. Over both H and heavier atoms, 45 isotope shifts were 4.6% off. Most of the measured lines were read in abstracts, reviews and tables, and no mode in a gap of the host's bands was among them.", "known_error": "In 95 defects in oxides, nitrides and other crystals with wide gaps, a cell of about twice this size changed local modes by 0.5% on average and 2.6% at most, but for one that relaxed otherwise. A 2×2×2 k-mesh changed those of about 120 defects by 0.2% on average and 3% at most. Harder PAW files at 950 eV changed 115 defects' modes by 0.5% on average and 7% at most. Moving every atom changed three defects' by at most 0.2%. A mode near a band's edge can count as local in one cell and not in another, and one can be missed if it's weakly localised, above all in a gap, or if it lies mostly on a displaced neighbour. Under 1,000 cm⁻¹ HSE06's values, which come from its forces, are now and then rough. ", "definitions": "A local mode here lies outside the perfect crystal's phonon bands (over 1% above their top, or in a gap and 2.5% clear of them), and has at least 30% of its kinetic energy on the light atoms and their neighbours. The defect's other atoms may have modes of their own, which are given apart, and only where they were calculated and lie over 2% above the bands. The point group is that of the atoms within about 3 Å of the defect, to 0.05 Å. Modes that it makes degenerate are given as one, at their mean, since the cell's shape and its k-points can split them, and can lower the point group too. Wavenumbers are harmonic unless they're called anharmonic, and are for each element's commonest isotope. Whether a mode shows in infrared absorption or Raman scattering isn't calculated. A light atom's force constants and own wavenumbers are with every other atom held, along its three principal axes, and aren't lines of a spectrum. Its quartiles are those of the wavenumbers among which its kinetic energy along that axis is shared once all atoms move. Inside the host's bands these are rough, since they rest mostly on the perfect crystal's force constants, and are no sharp lines. A small v is a vacancy.", "notes": ["In the search r²SCAN preferred a somewhat different structure, so in r²SCAN this one may be metastable."], "structure_in_r²SCAN": {"shape": "One Si lies 0.74 Å from a 7-fold site of Zr, with 4 O at 1.64 to 1.71 Å. One Hf lies on a 7-fold site of Zr, with 7 O at 2.05 to 2.26 Å. Those two atoms are 3.52 Å apart.", "point_group": "C1", "atoms_Å": {"Si#1": "0.000 0.000 0.000", "O#2": "-0.626 1.053 1.087", "O#3": "-0.512 0.477 -1.509", "O#4": "-0.996 -1.335 0.066", "O#5": "1.590 0.504 -0.357", "Hf#6": "0.084 1.737 3.059"}, "largest_force_left_eV/Å": 0.009}, "electrons_in_r²SCAN": {"net_spin_μB": 0, "least_gap_within_one_spin_at_the_k_point_eV": 4.34, "energies_of_other_net_spins_above_it_unrelaxed_eV": {"2 μB": 4.38}}, "top_of_the_host's_phonon_bands_in_r²SCAN": "806 cm⁻¹, from the force constants of a perfect cell of 144 sites. Those lack the long-range field of the longest longitudinal optical waves, which may lie higher, or in a gap. Without that field a gap among the optical bands can also close, and a mode in it then isn't listed.", "local_modes": [{"r²SCAN_wavenumber_cm⁻¹": 905, "degeneracy": 1, "lies": "12% above the host's phonon bands", "motion": "It mainly stretches O#2–Si#1.", "shares_of_its_kinetic_energy": {"O#2": 0.59, "Si#1": 0.31, "O#3": 0.02}, "moves_for_a_longest_of_1": {"Si#1": "0.13 -0.28 -0.45", "O#2": "-0.34 0.64 0.69", "O#3": "0.06 -0.06 0.17"}, "changes_of_bonds_with_those_moves": {"Si#1–O#2": 1.52, "Si#1–O#3": -0.48, "Si#1–O#4": -0.14, "Si#1–O#5": -0.13}, "isotopes_in_r²SCAN": [{"change": "³⁰Si in place of ²⁸Si at Si#1", "wavenumber_cm⁻¹": 896, "shift_cm⁻¹": -9.0}, {"change": "¹⁸O in place of ¹⁶O at O#2", "wavenumber_cm⁻¹": 879, "shift_cm⁻¹": -26.3}], "by_method_cm⁻¹": {"r²SCAN": 905, "HSE06": 919, "PBEsol": 874, "RPBE": 861}, "methods'_range_as_%_of_their_mean": 6.5}, {"r²SCAN_wavenumber_cm⁻¹": 854, "degeneracy": 1, "lies": "6% above the host's phonon bands, but so near them that the longest longitudinal optical waves, which the cell lacks, may reach it", "shares_of_its_kinetic_energy": {"O#3": 0.42, "O#4": 0.29, "Si#1": 0.17, "O#2": 0.06}, "moves_for_a_longest_of_1": {"Si#1": "0.39 0.12 0.26", "O#2": "-0.15 0.26 0.25", "O#3": "-0.27 0.34 -0.90", "O#4": "-0.45 -0.69 0.10", "O#5": "0.05 0.01 -0.01"}, "changes_of_bonds_with_those_moves": {"Si#1–O#2": 0.29, "Si#1–O#3": 1.32, "Si#1–O#4": 1.14, "Si#1–O#5": -0.3}, "isotopes_in_r²SCAN": [{"change": "³⁰Si in place of ²⁸Si at Si#1", "wavenumber_cm⁻¹": 850, "shift_cm⁻¹": -4.8}], "by_method_cm⁻¹": {"r²SCAN": 854, "HSE06": 866, "PBEsol": 823, "RPBE": 823}, "methods'_range_as_%_of_their_mean": 5.2}, {"r²SCAN_wavenumber_cm⁻¹": 835, "degeneracy": 1, "lies": "4% above the host's phonon bands, but so near them that the longest longitudinal optical waves, which the cell lacks, may reach it", "shares_of_its_kinetic_energy": {"Si#1": 0.35, "O#3": 0.22, "O#4": 0.19, "O#5": 0.13}, "moves_for_a_longest_of_1": {"Si#1": "0.44 0.72 -0.44", "O#2": "0.08 -0.19 -0.18", "O#3": "0.38 -0.28 0.88", "O#4": "-0.47 -0.78 0.15", "O#5": "-0.72 -0.24 0.02"}, "changes_of_bonds_with_those_moves": {"Si#1–O#2": -0.28, "Si#1–O#3": -1.47, "Si#1–O#4": 1.77, "Si#1–O#5": -1.46}, "isotopes_in_r²SCAN": [{"change": "³⁰Si in place of ²⁸Si at Si#1", "wavenumber_cm⁻¹": 825, "shift_cm⁻¹": -9.6}], "by_method_cm⁻¹": {"r²SCAN": 835, "HSE06": 852, "PBEsol": 804, "RPBE": 799}, "methods'_range_as_%_of_their_mean": 6.5}], "light_atoms_in_r²SCAN": [{"atom": "Si#1", "neighbours_Å": {"O#2": 1.638, "O#3": 1.663, "O#4": 1.667, "O#5": 1.706}, "principal_axes": [{"axis": "-0.35 -0.66 -0.66", "force_constant_eV/Å²": 41.3, "own_wavenumber_cm⁻¹": 634, "quartiles_cm⁻¹": [350, 550, 850]}, {"axis": "0.68 0.30 -0.66", "force_constant_eV/Å²": 39.3, "own_wavenumber_cm⁻¹": 618, "quartiles_cm⁻¹": [360, 570, 830]}, {"axis": "0.64 -0.69 0.35", "force_constant_eV/Å²": 27.0, "own_wavenumber_cm⁻¹": 513, "quartiles_cm⁻¹": [190, 400, 690]}]}], "bonds_by_method_Å": {"mean from Si#1 to O#2, O#3 and O#4": {"r²SCAN": 1.656, "HSE06": 1.651, "PBEsol": 1.67, "RPBE": 1.674}}, "host_crystal": {"primitive_cell_Å": ["5.1534 0.0000 -0.0098", "0.0000 5.2249 0.0000", "-0.8617 0.0000 5.2606"], "supercell_matrices": {"72 sites": [[-1, 1, 1], [-1, -1, 1], [1, 0, 2]]}}, "run_times": ["r²SCAN relaxation, force constants and local modes, in VASP, in the small cell (72 atoms): 2,635 s on 16 vCPUs (Intel Xeon).", "HSE06 relaxation and displacements, in VASP, in the small cell (72 atoms): 4,777 s on 32 vCPUs (AMD EPYC).", "PBEsol relaxation and displacements, in VASP, in the small cell (72 atoms): 519 s on 16 vCPUs (AMD EPYC).", "RPBE relaxation and displacements, in VASP, in the small cell (72 atoms): 934 s on 16 vCPUs (AMD EPYC).", "r²SCAN single point at another spin, in VASP, in the small cell (72 atoms): 233 s on 16 vCPUs (AMD EPYC)."]}